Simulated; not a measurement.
{"formula": "CaY3Co8P8", "space_group": "P4/mmm", "property": "orbital make-up of the electronic states", "method": {"name": "r²SCAN, with Löwdin's projections of the states", "program": "our DFT code", "known_error": "In our tests on 61 crystals, our DFT code and VASP agreed within 0.05 eV on a centre and 1 point on a share nine times in ten, but another choice of orbitals often changes a share by 10 to 60% of itself, and typically moves a centre by 0.1 eV, or by 0.3 for an early metal's d and 0.7 for a metal's p."}, "notes": ["Our DFT code projects the states on free atoms' orbitals, made orthogonal by Löwdin's method, and our own script averages over energy, so counts and shares are approximate.", "A shell's centre is the mean energy of the middle 80% of its filled states, over all its element's atoms, and its marks are the means around their 10% and 90% points. Its count includes its share of the bonds, so a formally empty shell has one too.", "Energies are from the Fermi level, and states are counted down to −12 eV, or −17 for Y 4d and P 3p. A shell may have gaps between its marks, so its centre is a mean and needn't be a level. Weight in a distant band can pull a mark far out, and the centre too.", "Densities of states are of both spins, and are converged to about 5%, except beside narrow peaks and in dips. Those at the Fermi level are averaged over about 0.1 eV, so beside a steep edge they take in its tail.", "The rest of the states lies in shells that aren't named, such as most elements' outer s, or in no orbital, as between the atoms. Most metals' empty p shells aren't projected on, so their neighbours' counts and shares take in part of that weight.", "The empty d shell of Ca is projected on for the shares, and not for the counts.", "The d shells of Ca and Y are wide enough to take in part of the neighbours' states, so their weight in the filled states and at the Fermi level can be too high.", "The remaining notes are on the crystal's structure and ground state.", "r²SCAN can give a metal moments that are too large, or that the real one lacks, and can choose the wrong order."], "caution": "The crystal's structure or ground state is in some doubt; see the notes after the results.", "structure": {"cell": {"a": 3.838, "c": 18.724}, "sites": [["Ca", "1a", 0, 0, 0], ["Y", "1b", 0, 0, 0.5], ["Y", "2h", 0.5, 0.5, 0.2513], ["Co", "4i", 0, 0.5, 0.1266], ["Co", "4i", 0, 0.5, 0.3754], ["P", "2g", 0, 0, 0.1856], ["P", "2g", 0, 0, 0.3153], ["P", "2h", 0.5, 0.5, 0.0659], ["P", "2h", 0.5, 0.5, 0.4357]], "relaxed_in": "r²SCAN", "starting_structure": "a guess, made by putting other elements into another crystal's structure, and relaxing or resizing it with learned potentials"}, "values": {"filled_shells": {"Y 4d": {"electrons_per_atom": 2.3, "centre_eV": null, "lower_mark_eV": null, "upper_mark_eV": -0.6}, "Co 3d": {"electrons_per_atom": 8.0, "centre_eV": -2.29, "lower_mark_eV": -4.8, "upper_mark_eV": -0.8}, "P 3p": {"electrons_per_atom": 3.7, "centre_eV": -5.13, "lower_mark_eV": -7.3, "upper_mark_eV": -2.4}}, "states_at_the_fermi_level_per_eV_per_atom": 0.37, "mean_states_per_eV_per_atom_in_ranges_from_the_fermi_level": {"−1.5 to 0 eV": 0.81, "−0.3 to 0 eV": 0.44, "0 to 0.3 eV": 0.3, "0 to 1.5 eV": 0.44}, "shares_at_the_fermi_level_percent": {"Co 3d": 54, "P 3p": 17, "Y 4d": 15, "Ca 3d": 3, "the rest": 11}, "states_at_the_fermi_level_per_eV_per_atom_of_its_element": {"Ca 3d": 0.19, "Y 4d": 0.38, "Co 3d": 0.5, "P 3p": 0.16}}, "ground_state": {"method": "r²SCAN", "program": "our DFT code", "energy_above_hull_meV_per_atom": 0, "magnetic_order": "antiferromagnetic", "kind_of_order_is_decided_in_this_method": false}, "notes_on_the_results": {"notes": ["Part of Y 4d lies far down, among the s bands, which pull its lower mark down to −10.5 eV, and can pull its centre too, which comes out at −3.59 eV, so neither is given as a value.", "Within 1.5 eV of the Fermi level the density of states, per eV and atom and averaged over about 0.1 eV, is highest (1.47) at the lower end of that range. Within 1.5 eV of the Fermi level it is lowest (0.25) at +0.40 eV.", "The remaining notes are on the crystal's structure and ground state.", "The magnetic order is undecided, since the lowest states are too close to rank with confidence."]}, "run_times": {"this_property": ["Our DFT code, r²SCAN single point with density of states, 2 runs (40 atoms, 243 k-points, 867-point k-mesh for the density of states, spin-polarised): 3.8 to 3.9 min each on 16 vCPUs (AMD EPYC).", "Of these, the runs added for the analysis of the shells (methods run: r²SCAN) used 60 vCPU-minutes.", "Of these, the runs added for the analysis of the Fermi level (methods run: r²SCAN) used 62 vCPU-minutes.", "A calculation may also rest on runs that weren't added for it."]}}